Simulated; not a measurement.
{"series": "Adsorption of the hydrides of C, N, O and F on bare C54-TiSi₂(001)", "what_changes": "the element", "about": "These values are gathered from the members' own records, and the series may have further members that aren't given here. A pair of members is compared in the methods that have both. The methods disagree on it if two put it in opposite orders, each by more than any stated margin, and it's otherwise too close to tell if one is within that margin. Signs are counted likewise. A percentage is null where the mean size is within the margin. Agreement between methods doesn't show that they're right.", "quantities": [{"quantity": "adsorption energy, in eV", "methods_and_checks": ["Plane-wave PAW DFT, with one adsorbate in a periodic slab's cell. A learned potential proposed the poses, r²SCAN+rVV10 relaxed the best, and the other functionals took its lowest structure, which they relaxed again on metals and left as it was elsewhere, so another form may be lower in them. Each value is for the lowest structure found in which the adsorbate stays whole, counted from the clean slab and the free adsorbate, and is negative for binding. A member that reacted in every start, or in effect in its lowest structure, is missing. Reactions weren't searched for and no barrier was calculated, so a member with no remark on a lower product may be only metastable too. Members can also differ in their cell, as each one's coverage shows, and unlike surfaces in their slab's thickness and in how fully they're ended."], "members": [{"member": "CH4", "note": "0.6 per nm²; C partly bonded to the surface's Ti at 2.78 Å; counted from a metastable form of the clean slab; its class is unchecked against measurements", "r²SCAN+rVV10": -0.32, "rev-vdW-DF2": -0.28, "optB88-vdW": -0.31}, {"member": "NH3", "note": "0.6 per nm²; N bonded to the surface's Ti at 2.24 Å; counted from a metastable form of the clean slab; its class is unchecked against measurements", "r²SCAN+rVV10": -1.36, "rev-vdW-DF2": -1.28, "RPBE": -0.85}, {"member": "H2O", "note": "0.6 per nm²; O bonded to the surface's Ti at 2.20 Å; counted from a metastable form of the clean slab; its class is unchecked against measurements", "r²SCAN+rVV10": -1.03, "rev-vdW-DF2": -0.93, "optB88-vdW": -0.97, "RPBE": -0.56}, {"member": "HF", "note": "0.6 per nm²; F bonded to the surface's Ti at 2.19 Å; counted from a metastable form of the clean slab; its class is unchecked against measurements", "r²SCAN+rVV10": -0.73, "rev-vdW-DF2": -0.64, "optB88-vdW": -0.71, "RPBE": -0.36}], "agreement": {"margin": 0.05, "all methods": {"on_each_member's_sign": {"agree": 4, "disagree": 0}, "on_each_pair's_order": {"agree": 6, "disagree": 0}}, "rev-vdW-DF2 against r²SCAN+rVV10": {"on_each_member's_sign": {"agree": 4, "disagree": 0}, "on_each_pair's_order": {"agree": 6, "disagree": 0}, "mean_difference": 0.0775, "mean_absolute_difference_as_percent_of_the_mean_size": 9.0, "mean_absolute_difference_in_changes_between_members_as_percent_of_their_mean_size": 5.6}, "optB88-vdW against r²SCAN+rVV10": {"on_each_member's_sign": {"agree": 3, "disagree": 0}, "on_each_pair's_order": {"agree": 3, "disagree": 0}, "mean_difference": 0.03, "mean_absolute_difference_as_percent_of_the_mean_size": 4.3, "mean_absolute_difference_in_changes_between_members_as_percent_of_their_mean_size": 7.0}, "RPBE against r²SCAN+rVV10": {"on_each_member's_sign": {"agree": 3, "disagree": 0}, "on_each_pair's_order": {"agree": 3, "disagree": 0}, "mean_difference": 0.45, "mean_absolute_difference_as_percent_of_the_mean_size": 43.3, "mean_absolute_difference_in_changes_between_members_as_percent_of_their_mean_size": 22.2}}}]}